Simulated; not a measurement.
{"formula": "ZrAt2Br", "space_group": "Cmcm", "property": "relaxed structure and formation energy", "method": {"name": "r²SCAN+rVV10", "program": "our DFT code", "known_error": "On crystals of molecules or chains in our tests, it missed measured formation enthalpies by 0.07 eV per atom and volumes by 3% on average."}, "notes": ["A learned potential took the relaxation's first steps, and DFT finished it. No distortion of lower symmetry was looked for, except any that an order of spins or orbitals brings, so the crystal may be unstable against one.", "The values with spin–orbit coupling rest on a further run, with no atom moved. All the others leave it out. In our tests on six compounds, our DFT code and VASP differed by 0.01 eV per atom on average in the coupling's effect on the formation energy.", "The hull is built from a list of measured and predicted phases of these elements, in the same method. Most of those were relaxed by a learned potential and then loosely by DFT, which in a few left the potential's cell as it was.", "The states at the Fermi level are averaged over about 0.1 eV.", "Our list of phases has no other structure of this formula, so none was compared.", "Nearly all the compounds of At from which the hull is built are copies of like elements' compounds, so a missing competing phase is likelier than usual.", "Spin–orbit coupling, left out unless a result names it, is strong in At. In our r²SCAN tests it raised four astatides' formation energies by 0.2 eV per At atom, lowered KAtF₄'s by as much, and narrowed the astatides' gaps by up to 0.9 eV.", "Astatine has no stable isotope, so this crystal is radioactive."], "values": {"formation_energy_eV_per_atom": -1.079, "energy_above_hull_meV_per_atom": 7, "band_gap_eV": 0.0, "states_at_fermi_level_per_eV_per_atom": 0.25, "unenhanced_sommerfeld_coefficient_mJ_per_K2_per_mol_of_atoms": 0.59, "density_g_per_cm3": 6.51, "volume_Å3_per_atom": 37.69, "magnetic_order": "none", "formation_energy_with_spin_orbit_eV_per_atom": -0.985, "band_gap_with_spin_orbit_eV": 0.0, "states_at_fermi_level_with_spin_orbit_per_eV_per_atom": 0.3, "dimensions_of_bonding": 1, "is_polar": false, "nearest_neighbours_Å": {"Zr–Br": 2.7, "Zr–At": 3.01}, "neighbours": {"Zr": "2 Br at 2.70 Å (180° apart), 4 At at 3.01 Å and 2 Zr at 3.23 Å [ZrBr₂At₄ octahedron]", "At": "2 Zr at 3.01 Å (65° apart)", "Br": "2 Zr at 2.70 Å (74° apart)"}, "lowest_mixture_of_other_formulas": [{"formula": "ZrAt3", "space_group": "Pmmn", "share_of_atoms": 0.667, "formation_energy_eV_per_atom": -0.836, "structure_is_by_analogy": true}, {"formula": "ZrBr3", "space_group": "Pmmn", "share_of_atoms": 0.333, "formation_energy_eV_per_atom": -1.587}], "energy_above_that_mixture_meV_per_atom": 7}, "structure": {"cell": {"a": 13.436, "b": 6.953, "c": 6.455}, "sites": [["Zr", "4a", 0, 0, 0], ["At", "8g", 0.1608, 0.1917, 0.25], ["Br", "4c", 0, 0.6894, 0.25]], "relaxed_in": "r²SCAN+rVV10", "before_relaxation": {"source": "a guess, made by putting other elements into another crystal's structure, with its cell estimated from like compounds, by learned potentials and a fit to DFT's volumes", "space_group": "Cmcm", "cell": {"a": 14.516, "b": 7.47, "c": 6.645}, "sites": [["Zr", "4a", 0, 0, 0], ["At", "8g", 0.1468, 0.1784, 0.25], ["Br", "4c", 0, 0.7127, 0.25]]}}, "notes_on_the_results": {"notes": ["The strongest bonds, judged by their lengths, form chains, and the shortest contact between those is At–Br at 4.08 Å.", "The formation energy is relative to ω-Zr (lower in r²SCAN+rVV10 than its usual form), solid At₂ (a calculated form, as the solid has never been made) and solid Br₂.", "No moments survive from a start with parallel spins. The first, coarse run had moments, which died in the relaxation.", "It has no gap, as the valence and conduction bands overlap, by at least 0.40 eV.", "With spin–orbit coupling it has no gap, as the valence and conduction bands overlap by at least 0.37 eV. Without it there is none, as they overlap by at least 0.40 eV. The two overlaps come from different k-points, so a change in them needn't all be the coupling's."]}, "run_times": {"relaxation_and_ground_state": ["The learned potential PET-MAD, first guess at the structure, which DFT may not use (8 atoms): 15 s on 4 vCPUs (AMD EPYC).", "Our DFT code, r²SCAN+rVV10 single point, 3 runs (8 atoms): from 27 s (120 k-points, light settings) to 65 s (36 k-points, spin-polarised) on 4 vCPUs (Intel Xeon), summing to 2.5 min.", "Our DFT code, r²SCAN+rVV10 relaxation, unconverged (8 atoms, 128 k-points, spin-polarised, 30 steps): 13 min on 16 vCPUs (Intel Xeon).", "Our DFT code, r²SCAN+rVV10 relaxation, 3 runs (8 atoms): from 54 s (128 k-points, spin-polarised, 2 steps) to 3.0 min (336 k-points, 10 steps) on 16 vCPUs (Intel Xeon), summing to 5.5 min.", "Our DFT code, r²SCAN+rVV10 single point with band energies, 2 runs (8 atoms, 144 k-points): 38 s (bands at 147 k-points) and 39 s (bands at 424 k-points) on 16 vCPUs (Intel Xeon).", "Our DFT code, r²SCAN+rVV10 single point with band energies, 2 runs (8 atoms, 144 k-points): 51 s (bands at 10 k-points) and 52 s (bands at 19 k-points) on 4 vCPUs (Intel Xeon).", "Our DFT code, r²SCAN+rVV10 single point with density of states (8 atoms, 90 k-points, 720-point k-mesh for the density of states): 32 s on 16 vCPUs (Intel Xeon).", "Our DFT code, r²SCAN+rVV10+SOC single point with density of states (8 atoms, 90 k-points, 720-point k-mesh for the density of states): 3.8 min on 16 vCPUs (Intel Xeon).", "Our DFT code, r²SCAN+rVV10+SOC single point with band energies (8 atoms, 90 k-points, bands at 11 k-points): 76 s on 16 vCPUs (Intel Xeon).", "Together these used 7.0 vCPU-hours."]}}